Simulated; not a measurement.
{"formula": "BaCmSi4N7", "space_group": "P6_3mc", "property": "altermagnetism and spin splitting", "method": {"name": "r²SCAN", "program": "dft", "known_error": "Its classing of a given order agreed with a second analysis for all 137 antiferromagnets in our tests, so it is as sure as the calculated order and structure."}, "notes": ["These values belong to the calculated collinear order, which may well not be the real one, and another order would have others.", "The values leave out spin–orbit coupling.", "The remaining notes are on the crystal's structure and ground state.", "Nearly all the compounds of Cm from which the hull is built are copies of like elements' compounds, so a missing competing phase is likelier than usual.", "The gap in r²SCAN is typically 20 to 30% too narrow, by our tests.", "With spin–orbit coupling a gap in r²SCAN is usually too narrow, so it needn't be nearer the real one than the gap without.", "r²SCAN can choose the wrong magnetic order, or give one to a crystal that really has none."], "caution": "The crystal's structure or ground state is in some doubt; see the notes after the results.", "structure": {"cell": {"a": 6.121, "c": 9.967}, "sites": [["Ba", "2b", "1/3", "2/3", 0], ["Cm", "2b", "1/3", "2/3", 0.3729], ["Si", "2a", 0, 0, 0.4523], ["Si", "6c", 0.1745, 0.8255, 0.6824], ["N", "2a", 0, 0, 0.2621], ["N", "6c", 0.1502, 0.8498, 0.5129], ["N", "6c", 0.4854, 0.5146, 0.7323]], "relaxed_in": "r²SCAN", "starting_structure": "a guess, made by putting other elements into another crystal's structure, with its cell estimated from like compounds, by learned potentials and a fit to DFT's volumes"}, "values": {"is_altermagnet": false, "largest_spin_moment_within_a_sphere_μB": 6.37, "best_other_order_less_best_altermagnet_meV_per_magnetic_atom": -0.9}, "ground_state": {"method": "r²SCAN", "program": "dft", "energy_above_hull_meV_per_atom": 36, "magnetic_order": "antiferromagnetic"}, "notes_on_the_results": {"notes": ["In the calculated order, spins are opposed in 2/3 of the Cm–Cm pairs at 6.12 Å and in none at 8.65 Å. The real crystal's pattern can be another.", "It isn't an altermagnet, since a translation takes one spin's atoms to the other's, which makes the two spins' bands the same at every k-point. Of the orders that were searched, the best altermagnet lies 0.9 meV per Cm higher. That compares the best order of each sort on the structure and k-points of the search's rougher runs, and so leaves out what each gains by relaxing.", "The remaining notes are on the crystal's structure and ground state.", "The ground state's band edges weren't searched for again with spin–orbit coupling, so its gap with that may be too wide."]}}